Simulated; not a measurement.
{"formula": "TlReO2F4", "space_group": "P-42_1m", "property": "effective masses", "method": {"name": "r²SCAN+rVV10 without spin–orbit coupling or phonons, as the bare bands' conductivity masses, averaged over each edge's carriers at 300 K", "program": "The DFT code and BoltzTraP2 26.3.1"}, "notes": ["A carrier's mass is the harmonic mean over directions.", "The distance to the next band is the least at one k-point, among the states within 0.1 eV of the edge.", "Spin–orbit coupling on its heavy atoms can change the masses markedly.", "Values are capped at 50 mₑ. A heavier mass is only rough, and the interpolation's noise can make it far too light.", "Coordinates of k are in the reciprocal axes of the conventional cell.", "The remaining notes are on the crystal's structure and ground state.", "The gap of a halide in r²SCAN+rVV10 is typically 25 to 35% too narrow, by our tests.", "With spin–orbit coupling a gap in r²SCAN+rVV10 is usually too narrow, so it needn't be nearer the real one than the gap without."], "caution": "Some of these results are doubtful; see the notes after them.", "values": {"electron_mass_mₑ": 14, "electron_masses_by_direction_mₑ": {"in the ab plane": 9.3, "along c": "over 50"}, "electron_density_of_states_mass_mₑ": 16, "effective_density_of_conduction_states_at_300_K_per_cm3": 1.5e+21, "conduction_bottom_at": "M", "distance_to_the_next_conduction_band_eV": 0.0, "hole_mass_mₑ": 4.0, "hole_masses_by_direction_mₑ": {"in the ab plane": 2.8, "along c": 43}, "hole_density_of_states_mass_mₑ": 11, "effective_density_of_valence_states_at_300_K_per_cm3": 8.6e+20, "valence_top_at": "near k = (0.28, 0, 0.46)", "distance_to_the_next_valence_band_eV": 0.13}, "structure": {"cell": {"a": 5.24, "c": 10.127}, "sites": [["Tl", "2c", 0, 0.5, 0.0903], ["Re", "2c", 0, 0.5, 0.6778], ["O", "4e", 0.1786, 0.6786, 0.5752], ["F", "4e", 0.1664, 0.6664, 0.8358], ["F", "4e", 0.251, 0.751, 0.2896]], "relaxed_in": "r²SCAN+rVV10", "starting_structure": "a guess, made by putting other elements into another crystal's structure, and relaxing or resizing it with learned potentials"}, "ground_state": {"method": "r²SCAN+rVV10", "program": "dft", "energy_above_hull_meV_per_atom": 23, "magnetic_order": "none"}, "notes_on_the_results": {"notes": ["Electrons, whose edge lies at M: 9.35 mₑ in the ab plane and 2000 along c, with a harmonic mean of 14.0. Their density-of-states mass, with all bands and valleys, is 15.6 mₑ. Two bands meet at the edge, to within 5 meV."], "on_the_method": {"known_error": "We have no test on bands as narrow as its electrons' and holes', whose masses depend strongly on the functional, and whose real carriers often hop as small polarons."}}, "run_times": {"this_property": ["r²SCAN+rVV10 single point with band energies, 6 runs (16 atoms, 36 k-points): from 5 s (bands at 30 k-points) to 36 s (bands at 320 k-points) on 16 vCPUs, summing to 2.1 min.", "r²SCAN+rVV10 single point with band energies (16 atoms, 36 k-points, bands at 1 k-point): 9 s on 4 vCPUs (AMD EPYC).", "BoltzTraP2, band interpolation and Boltzmann transport (16 atoms, 6 bands, 626 irreducible k-points): 15 s on 4 vCPUs (AMD EPYC).", "Together these used 35 vCPU-minutes."]}}